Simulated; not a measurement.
{"material": "Pbam Ti₉Se₂(010) on Pnnm PtO₂(100)", "family": "metals on semiconductors and insulators", "design": {"substrate": "PtO2", "film": "Ti9Se2", "fit": 1}, "method": "One abrupt interface between two stoichiometric slabs in vacuum, at 0 K, with the film strained to the substrate. Each crystal was relaxed beforehand in r²SCAN+rVV10 in VASP. The learned potential PET-MAD ranked its faces and endings, and with D3 chose the arrangement, and but for a ferromagnet set the film's thinning and inner displacements and each slab's far face, which DFT holds as they are. r²SCAN+rVV10 in our DFT code (PAW, 480 eV, dipole correction) relaxed up to 6 Å on each side of the interface, and the same atoms of each slab alone, for up to three pairs of endings. The values are those of the pair with the highest work of separation less what its two cuts cost in the potential. Band edges are those of the unstrained bulk crystals in HSE06, plus any spin–orbit shift from r²SCAN in VASP, lined up by the atoms' potentials in each slab's middle, and followed to the interface along any field there.", "check_against_measurements": {"summary": "The barriers were compared with published measurements on 249 pairs, whatever face was measured and with a pair's two barriers related by its measured gap, and were 0.45 eV off for electrons and 0.53 for holes (root mean square), with the largest misses on wide gaps. Their differences between two substrates under one metal beat predicting none, though for electrons only narrowly without the gaps of over 5 eV, but those between two metals on one substrate didn't: they were 0.44 eV off against 0.38, though 70% of those measured at 0.2 eV or more had the right sign. The works were compared with those of 62 pairs, mostly from liquid drops on ceramics or glass and then raised by 28% (the median by which the solid metals' calculated surface energies exceed their liquids' measured surface tensions), and were 0.76 J/m² too high on average, most of all on nitrides, SiC and diamond, and their differences were worse than predicting none (1.04 against 0.54 J/m²). The dipole is unchecked. Where two metals' barriers were calculated to differ by 0.65 eV or more, the measured difference was typically a third of that, so a ranking of metals is the calculation's, and may not hold in real contacts. The 25 electron barriers that were calculated at 0.6 eV or less, with 1.5 eV or more for holes, were 0.5 eV too low on average. About a fifth of the library was added after this comparison: most of its magnets, ordered alloys and semimetals, every crystal of over 24 atoms, and those with Pr, Nd or a noble gas. Eleven electron barriers with those metals, seven of them Cr's, were then 0.77 eV off, or 0.43 without Cr on BN, which was 2.2 eV too low. Three more were stopped unfinished.", "properties": {"electron barrier": {"bar": "missed, with an error in a change of substrate of 0.63 eV, against a bar of 0.40 and 1.31 for predicting no change", "least_change_taken_as_resolved": "0.65 eV"}, "hole barrier": {"bar": "missed, with an error in a change of substrate of 0.80 eV, against a bar of 0.40 and 1.71 for predicting no change", "least_change_taken_as_resolved": "0.8 eV"}}, "failed": {"a barrier's change between two metals on one substrate": "an error of 0.44 eV, against a bar of 0.40 and 0.38 for predicting no change", "work of separation": "an error in a change of 1.04 J/m², against a bar of 0.45 and 0.54 for predicting no change"}}, "warnings": ["Nothing tests whether the two crystals would react, or whether this interface could be grown. Other faces, endings or oxygen contents can give very different values."], "caution": "Some of these results are doubtful; see the notes after them.", "substrate": {"formula": "PtO2", "space_group": "Pnnm", "lattice_lengths_A": [4.501, 4.525, 3.154], "face": "(100)", "cells_in_the_ending": 1, "outer_planes_before_relaxing": "O, Pt at 0.6 Å, O at 1.3 Å, O at 2.3 Å", "hse06_gap_eV": 2.11, "spin_orbit_coupling_included": true, "bare_ionisation_energy_eV": 8.12, "bare_electron_affinity_eV": 6.0}, "film": {"formula": "Ti9Se2", "space_group": "Pbam", "lattice_lengths_A": [6.796, 15.381, 3.469], "face": "(010)", "cells_in_the_ending": 1, "outer_planes_before_relaxing": "TiSe, Ti at 1.1 Å, Ti at 2.0 Å, Ti at 2.4 Å", "bare_work_function_eV": 4.03}, "fit": "3 cells of Ti₉Se₂(010) on 5 of PtO₂(100), with [101] along [012], in 71.4 Å² and 216 atoms; the film is strained by +2.3% and −1.4% in the plane and −0.3% along its normal", "values": {"electron_barrier_eV": 0.98, "hole_barrier_eV": 1.14, "work_of_separation_J_per_m2": 4.95, "shortest_distance_across_A": 1.78, "interface_dipole_eV": -2.95}, "standard_errors": {}, "definitions": {"electron_barrier_eV": "The substrate's conduction edge less the Fermi level.", "hole_barrier_eV": "The Fermi level less the substrate's valence edge.", "work_of_separation_J_per_m2": "The energy to part the interface into two relaxed slabs, with the film still strained.", "shortest_distance_across_A": "The shortest distance between an atom of the substrate and one of the film.", "interface_dipole_eV": "How far joining raises the film's levels against the substrate's, from where a common vacuum level puts them."}, "search": ["the learned potential PET-MAD, with D3's dispersion, relaxed 32 placings, and has a work of separation of 4.94 J/m² for this one", "PtO₂ ends, before relaxing and in one cell of its face, in O, Pt at 0.6 Å, O at 1.3 Å, O at 2.3 Å", "Ti₉Se₂ ends, before relaxing and in one cell of its face, in TiSe, Ti at 1.1 Å, Ti at 2.0 Å, Ti at 2.4 Å"], "other_endings": [], "bonding": "shortest distance across 1.78 Å (Ti–O, the film's atom first); contacts within 1.17 times their covalent radii and 0.7 Å of both atoms' shortest: Ti–O 15.4 per nm² at 1.78–2.05 Å, Ti–Pt 4.2 per nm² at 2.43–2.56 Å, Se–Pt 1.4 per nm² at 2.99 Å", "structure": {"cell_A": [[-6.309, 4.525, 0.0], [-3.154, -9.05, 0.0], [0.0, 0.0, 50.4]], "symbols": "O Pt O O Pt O O Pt O O Pt O O Pt O O Pt O O Pt O O Pt O O Pt O O Pt O O Pt O O Pt O O Pt O O Pt O O Pt O O Pt O O Pt O O Pt O O Pt O O Pt O O Pt O O Pt O O Pt O O Pt O O Pt O O Pt O O Pt O O Pt O O Pt O O Pt O O Pt O O Pt O O Pt O O Pt O O Pt O O Pt O O Pt O O Pt O O Pt O O Pt O O Pt O O Pt O O Pt O O Pt O O Pt O O Pt O O Pt O O Pt O O Pt O O Pt O Ti Se Ti Ti Ti Ti Ti Ti Ti Se Ti Ti Se Ti Ti Ti Ti Ti Ti Ti Se Ti Ti Se Ti Ti Ti Ti Ti Ti Ti Se Ti Ti Se Ti Ti Ti Ti Ti Ti Ti Se Ti Ti Se Ti Ti Ti Ti Ti Ti Ti Se Ti Ti Se Ti Ti Ti Ti Ti Ti Ti Se Ti", "substrate_atoms": 150, "positions_from_the_learned_potential_A": [[-6.31, -3.08, 6.69], [-4.73, -2.25, 7.53], [-6.31, -1.15, 8.15], [-4.73, -3.43, 9.12], [-6.31, -4.53, 9.76], [-4.73, -1.08, 10.42], [-6.31, -3.34, 11.38], [-4.73, -2.26, 12.02], [-6.31, -1.18, 12.65], [-4.73, -3.44, 13.65], [-6.31, -4.52, 14.27], [-4.73, -1.08, 14.9], [-6.31, -3.35, 15.9], [-4.73, -2.26, 16.52], [-6.31, -1.18, 17.15], [-4.73, -3.44, 18.15], [-6.31, -4.52, 18.78], [-4.73, -1.08, 19.4], [-6.31, -3.35, 20.4], [-4.73, -2.26, 21.03], [-6.31, -1.18, 21.66], [-4.73, -3.44, 22.65], [-6.31, -4.54, 23.28], [-4.73, -1.09, 23.84], [-6.3, -3.35, 24.89], [-4.73, -2.2, 25.46], [-6.27, -1.19, 26.18], [-4.76, -3.21, 27.18], [-6.32, -4.38, 27.77], [-3.58, -2.49, 30.27], [-6.31, 1.44, 6.69], [-4.73, 2.27, 7.53], [-6.31, 3.37, 8.15], [-4.73, 1.1, 9.12], [-6.31, -0.0, 9.76], [-7.88, -5.61, 10.42], [-6.31, 1.19, 11.38], [-4.73, 2.26, 12.02], [-6.31, 3.35, 12.65], [-4.73, 1.08, 13.65], [-6.31, 0.0, 14.27], [-7.89, -5.61, 14.9], [-6.31, 1.18, 15.9], [-4.73, 2.26, 16.52], [-6.31, 3.35, 17.15], [-4.73, 1.08, 18.15], [-6.31, 0.0, 18.78], [-7.89, -5.61, 19.4], [-6.31, 1.18, 20.4], [-4.73, 2.26, 21.03], [-6.31, 3.35, 21.66], [-4.73, 1.08, 22.65], [-6.31, 0.01, 23.27], [-7.89, -5.62, 23.92], [-6.34, 1.19, 24.9], [-4.75, 2.23, 25.55], [-6.3, 3.34, 26.22], [-4.77, 1.17, 27.26], [-5.84, -0.55, 28.26], [-7.86, -5.47, 28.49], [-3.15, -3.08, 6.69], [-1.58, -2.25, 7.53], [-3.16, -1.15, 8.15], [-1.58, -3.43, 9.12], [-3.15, -4.53, 9.76], [-1.58, -1.08, 10.42], [-3.15, -3.34, 11.38], [-1.58, -2.26, 12.02], [-3.15, -1.18, 12.65], [-1.58, -3.44, 13.65], [-3.15, -4.52, 14.27], [-1.58, -1.08, 14.9], [-3.15, -3.35, 15.9], [-1.58, -2.26, 16.52], [-3.15, -1.18, 17.15], [-1.58, -3.44, 18.15], [-3.15, -4.52, 18.78], [-1.58, -1.08, 19.4], [-3.15, -3.35, 20.4], [-1.58, -2.26, 21.03], [-3.15, -1.18, 21.66], [-1.58, -3.44, 22.65], [-3.16, -4.52, 23.28], [-1.57, -1.11, 23.85], [-3.14, -3.3, 24.87], [-1.58, -2.15, 25.51], [-3.18, -1.13, 26.15], [-1.66, -3.02, 27.32], [-3.16, -4.29, 27.62], [-1.61, -0.76, 28.96], [-3.15, 1.44, 6.69], [-4.73, -6.78, 7.53], [-6.31, -5.68, 8.15], [-1.58, 1.1, 9.12], [-3.15, -0.0, 9.76], [-4.73, -5.61, 10.42], [-3.15, 1.19, 11.38], [-4.73, -6.79, 12.02], [-6.31, -5.7, 12.65], [-1.58, 1.08, 13.65], [-3.15, 0.0, 14.27], [-4.73, -5.61, 14.9], [-3.15, 1.18, 15.9], [-4.73, -6.79, 16.52], [-6.31, -5.7, 17.15], [-1.58, 1.08, 18.15], [-3.15, 0.0, 18.78], [-4.73, -5.61, 19.4], [-3.15, 1.18, 20.4], [-4.73, -6.79, 21.03], [-6.31, -5.7, 21.66], [-1.58, 1.08, 22.65], [-3.16, -0.0, 23.26], [-4.74, -5.63, 23.9], [-3.17, 1.14, 24.89], [-4.74, -6.83, 25.52], [-6.31, -5.77, 26.14], [-4.74, -7.84, 27.31], [-3.32, 0.12, 28.0], [-4.68, -5.32, 28.38], [-3.15, -7.61, 6.69], [-7.89, -2.25, 7.53], [-3.16, -5.68, 8.15], [-7.88, -3.43, 9.12], [-6.31, 4.52, 9.76], [-7.88, -1.08, 10.42], [-3.15, -7.86, 11.38], [-7.89, -2.26, 12.02], [-3.15, -5.7, 12.65], [-7.89, -3.44, 13.65], [0.0, 0.0, 14.27], [-7.89, -1.08, 14.9], [-3.15, -7.87, 15.9], [-7.89, -2.26, 16.52], [-3.15, -5.7, 17.15], [-7.89, -3.44, 18.15], [0.0, 0.0, 18.78], [-7.89, -1.08, 19.4], [-3.15, -7.87, 20.4], [-7.89, -2.26, 21.03], [-3.15, -5.7, 21.66], [-7.89, -3.44, 22.65], [-9.46, -4.53, 23.27], [-7.87, -1.1, 23.87], [-3.14, -7.89, 24.89], [-7.88, -2.22, 25.48], [-3.18, -5.72, 26.05], [-7.92, -3.28, 27.27], [-3.19, -8.86, 28.01], [-7.93, -0.91, 28.14], [-3.46, -6.78, 43.5], [-7.29, -3.26, 43.71], [-6.04, -5.61, 42.84], [-5.41, -3.11, 41.92], [-1.7, 1.14, 41.48], [-4.16, -5.46, 40.85], [-6.6, -4.59, 39.9], [-2.88, -7.91, 39.51], [-5.39, -6.87, 38.63], [-1.04, -0.15, 37.74], [-4.83, -4.21, 37.55], [-3.25, -7.23, 36.3], [-5.77, -6.18, 36.11], [-6.97, -3.85, 35.23], [-4.42, -4.9, 34.37], [-4.97, -7.61, 34.02], [-8.73, -4.01, 32.99], [-6.12, -5.02, 32.45], [-3.71, -6.33, 32.04], [-1.42, 0.23, 30.64], [-5.64, -6.51, 30.4], [-4.77, -4.02, 29.84], [-3.46, 0.76, 43.5], [-0.98, -0.25, 43.71], [-6.04, 1.93, 42.84], [-8.56, -4.62, 41.92], [-4.85, -0.36, 41.48], [-4.16, 2.08, 40.85], [-6.6, 2.95, 39.9], [-2.88, -0.36, 39.51], [-5.39, 0.67, 38.63], [-4.19, -1.66, 37.74], [-4.83, 3.33, 37.55], [-3.25, 0.31, 36.3], [-5.77, 1.36, 36.11], [-0.66, -0.84, 35.23], [-4.45, 2.6, 34.32], [-5.17, -0.25, 33.93], [-2.63, -0.83, 33.16], [-6.56, 2.73, 32.44], [-3.97, 1.33, 31.94], [-4.66, -0.95, 30.38], [-5.86, 1.52, 30.21], [-7.89, -5.09, 30.3], [-6.61, -0.75, 43.5], [-4.14, -1.76, 43.71], [-2.89, -4.11, 42.84], [-2.25, -1.6, 41.92], [-8.01, -1.87, 41.48], [-7.31, 0.57, 40.85], [-3.45, -3.08, 39.9], [-6.04, -1.87, 39.51], [-2.24, -5.36, 38.63], [-7.35, -3.16, 37.74], [-1.68, -2.7, 37.55], [-6.41, -1.2, 36.3], [-2.62, -4.67, 36.11], [-3.82, -2.35, 35.23], [-1.35, -3.35, 34.32], [-8.14, -1.56, 34.09], [-6.14, -2.58, 32.61], [-3.38, -3.25, 32.28], [-6.95, -0.06, 31.95], [-7.54, -2.37, 29.09], [-2.5, -5.01, 30.49], [-1.88, -2.66, 29.15]], "relaxed_positions_A": [[-6.31, -3.08, 6.69], [-4.73, -2.25, 7.53], [-6.31, -1.15, 8.15], [-4.73, -3.43, 9.12], [-6.31, -4.53, 9.76], [-4.73, -1.08, 10.42], [-6.31, -3.34, 11.38], [-4.73, -2.26, 12.02], [-6.31, -1.18, 12.65], [-4.73, -3.44, 13.65], [-6.31, -4.52, 14.27], [-4.73, -1.08, 14.9], [-6.31, -3.35, 15.9], [-4.73, -2.26, 16.52], [-6.31, -1.18, 17.15], [-4.73, -3.44, 18.15], [-6.31, -4.52, 18.78], [-4.73, -1.08, 19.4], [-6.31, -3.35, 20.4], [-4.73, -2.26, 21.03], [-6.31, -1.18, 21.66], [-4.73, -3.44, 22.65], [-6.31, -4.53, 23.28], [-4.73, -1.08, 23.83], [-6.31, -3.35, 24.89], [-4.72, -2.2, 25.44], [-6.28, -1.19, 26.13], [-4.73, -3.22, 27.15], [-6.3, -4.37, 27.76], [-3.59, -2.45, 30.26], [-6.31, 1.44, 6.69], [-4.73, 2.27, 7.53], [-6.31, 3.37, 8.15], [-4.73, 1.1, 9.12], [-6.31, -0.0, 9.76], [-7.88, -5.61, 10.42], [-6.31, 1.19, 11.38], [-4.73, 2.26, 12.02], [-6.31, 3.35, 12.65], [-4.73, 1.08, 13.65], [-6.31, 0.0, 14.27], [-7.89, -5.61, 14.9], [-6.31, 1.18, 15.9], [-4.73, 2.26, 16.52], [-6.31, 3.35, 17.15], [-4.73, 1.08, 18.15], [-6.31, 0.0, 18.78], [-7.89, -5.61, 19.4], [-6.31, 1.18, 20.4], [-4.73, 2.26, 21.03], [-6.31, 3.35, 21.66], [-4.73, 1.08, 22.65], [-6.31, 0.02, 23.27], [-7.89, -5.62, 23.92], [-6.33, 1.2, 24.9], [-4.74, 2.24, 25.55], [-6.3, 3.36, 26.19], [-4.8, 1.1, 27.24], [-5.75, -0.61, 28.29], [-7.87, -5.43, 28.51], [-3.15, -3.08, 6.69], [-1.58, -2.25, 7.53], [-3.16, -1.15, 8.15], [-1.58, -3.43, 9.12], [-3.15, -4.53, 9.76], [-1.58, -1.08, 10.42], [-3.15, -3.34, 11.38], [-1.58, -2.26, 12.02], [-3.15, -1.18, 12.65], [-1.58, -3.44, 13.65], [-3.15, -4.52, 14.27], [-1.58, -1.08, 14.9], [-3.15, -3.35, 15.9], [-1.58, -2.26, 16.52], [-3.15, -1.18, 17.15], [-1.58, -3.44, 18.15], [-3.15, -4.52, 18.78], [-1.58, -1.08, 19.4], [-3.15, -3.35, 20.4], [-1.58, -2.26, 21.03], [-3.15, -1.18, 21.66], [-1.58, -3.44, 22.65], [-3.15, -4.52, 23.28], [-1.57, -1.1, 23.83], [-3.13, -3.3, 24.87], [-1.58, -2.14, 25.49], [-3.17, -1.13, 26.12], [-1.61, -2.99, 27.32], [-3.11, -4.27, 27.63], [-1.61, -0.72, 28.97], [-3.15, 1.44, 6.69], [-4.73, -6.78, 7.53], [-6.31, -5.68, 8.15], [-1.58, 1.1, 9.12], [-3.15, -0.0, 9.76], [-4.73, -5.61, 10.42], [-3.15, 1.19, 11.38], [-4.73, -6.79, 12.02], [-6.31, -5.7, 12.65], [-1.58, 1.08, 13.65], [-3.15, 0.0, 14.27], [-4.73, -5.61, 14.9], [-3.15, 1.18, 15.9], [-4.73, -6.79, 16.52], [-6.31, -5.7, 17.15], [-1.58, 1.08, 18.15], [-3.15, 0.0, 18.78], [-4.73, -5.61, 19.4], [-3.15, 1.18, 20.4], [-4.73, -6.79, 21.03], [-6.31, -5.7, 21.66], [-1.58, 1.08, 22.65], [-3.15, 0.01, 23.26], [-4.74, -5.63, 23.88], [-3.17, 1.15, 24.9], [-4.74, -6.8, 25.51], [-6.31, -5.77, 26.15], [-4.75, -7.83, 27.29], [-3.3, 0.14, 28.06], [-4.66, -5.29, 28.41], [-3.15, -7.61, 6.69], [-7.89, -2.25, 7.53], [-3.16, -5.68, 8.15], [-7.88, -3.43, 9.12], [-6.31, 4.52, 9.76], [-7.88, -1.08, 10.42], [-3.15, -7.86, 11.38], [-7.89, -2.26, 12.02], [-3.15, -5.7, 12.65], [-7.89, -3.44, 13.65], [0.0, 0.0, 14.27], [-7.89, -1.08, 14.9], [-3.15, -7.87, 15.9], [-7.89, -2.26, 16.52], [-3.15, -5.7, 17.15], [-7.89, -3.44, 18.15], [0.0, 0.0, 18.78], [-7.89, -1.08, 19.4], [-3.15, -7.87, 20.4], [-7.89, -2.26, 21.03], [-3.15, -5.7, 21.66], [-7.89, -3.44, 22.65], [-9.46, -4.53, 23.27], [-7.87, -1.09, 23.85], [-3.15, -7.88, 24.89], [-7.88, -2.21, 25.45], [-3.17, -5.72, 26.06], [-7.92, -3.27, 27.23], [-3.19, -8.85, 27.98], [-7.83, -0.83, 28.14], [-3.57, -6.45, 43.66], [-7.41, -2.93, 43.88], [-6.16, -5.28, 43.0], [-5.52, -2.78, 42.08], [-1.82, 1.47, 41.64], [-4.28, -5.13, 41.01], [-6.72, -4.26, 40.06], [-3.0, -7.58, 39.67], [-5.51, -6.54, 38.79], [-1.16, 0.18, 37.9], [-4.95, -3.88, 37.71], [-3.37, -6.9, 36.46], [-5.89, -5.85, 36.27], [-7.09, -3.52, 35.39], [-4.58, -4.52, 34.42], [-5.14, -7.39, 34.18], [-8.99, -3.7, 33.09], [-6.34, -4.48, 32.42], [-3.97, -6.04, 32.22], [-1.59, 0.41, 30.59], [-5.81, -6.29, 30.52], [-4.78, -3.95, 29.77], [-3.57, 1.09, 43.66], [-1.1, 0.08, 43.88], [-6.16, 2.26, 43.0], [-8.68, -4.29, 42.08], [-4.97, -0.03, 41.64], [-4.28, 2.41, 41.01], [-6.72, 3.28, 40.06], [-3.0, -0.03, 39.67], [-5.51, 1.0, 38.79], [-4.31, -1.32, 37.9], [-4.95, 3.66, 37.71], [-3.37, 0.64, 36.46], [-5.89, 1.69, 36.27], [-0.78, -0.51, 35.39], [-4.59, 3.01, 34.41], [-5.21, 0.27, 34.23], [-2.89, -0.57, 33.14], [-6.74, 2.96, 32.52], [-4.1, 1.58, 32.13], [-4.48, -0.74, 30.36], [-5.96, 1.56, 30.34], [-8.11, -5.14, 30.32], [-6.73, -0.42, 43.66], [-4.26, -1.43, 43.88], [-3.01, -3.78, 43.0], [-2.37, -1.27, 42.08], [-8.13, -1.54, 41.64], [-7.43, 0.9, 41.01], [-3.57, -2.75, 40.06], [-6.16, -1.54, 39.67], [-2.36, -5.03, 38.79], [-7.46, -2.83, 37.9], [-1.8, -2.37, 37.71], [-6.52, -0.87, 36.46], [-2.73, -4.34, 36.27], [-3.94, -2.02, 35.39], [-1.46, -3.09, 34.42], [-8.25, -1.34, 34.2], [-5.61, -2.13, 33.35], [-3.22, -3.05, 32.17], [-7.0, 0.02, 32.09], [-7.61, -2.39, 28.98], [-2.49, -5.14, 30.57], [-1.89, -2.62, 29.12]], "largest_force_eV_per_A": 0.05}, "notes_on_the_results": {"known_limit": "The crystals have begun to react or mix, which the values include, where atoms have lost at least half of their shortest bonds to their own crystal and are bonded to the other: 1 O of PtO₂ (from Pt to Ti) and 1 Ti of Ti₉Se₂ (from Ti to O). Against measurements of liquid metals on crystals with a gap, this method's works of separation did worse than predicting no change. They are those of ideal, clean faces, and can be many times the measured ones, above all on diamond, SiC and nitrides.", "warnings": ["Alone, the slab of PtO₂ has states deep in its gap, as a face that isn't fully reconstructed does. Its bare levels, the dipole and the work may therefore be far from a real surface's.", "The interface has rearranged, moving an atom of O in PtO₂ by 2.6 Å and an atom of Ti in Ti₉Se₂ by 2.1 Å. The work includes that, and another search could end elsewhere."]}, "run_times": ["structure search with the learned potential PET-MAD and D3 (216 atoms): 928 s on 16 vCPUs (Intel Xeon).", "r²SCAN+rVV10 potentials and edges of a bulk crystal in our DFT code (6 atoms): 5 s on 16 vCPUs (AMD EPYC).", "HSE06 band edges of a bulk crystal in our DFT code (6 atoms): 6 s on 16 vCPUs (AMD EPYC).", "r²SCAN+rVV10 relaxation of a slab in our DFT code, 4 runs (66 to 216 atoms): 80 to 3,347 s each on 16 vCPUs (AMD EPYC).", "r²SCAN+rVV10 single point of a slab in our DFT code (216 atoms): 353 s on 60 vCPUs (AMD EPYC).", "r²SCAN+rVV10 single point of a slab in our DFT code, 2 runs (66 to 150 atoms): 84 to 224 s each on 16 vCPUs (AMD EPYC)."]}